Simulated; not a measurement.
{"material": "amorphous Ge₃₅Sb₇Te₃₁.₉S₂₆.₁", "family": "chalcogenide glasses", "design": {"Ge": 35, "As": 0, "Sb": 7, "Si": 0, "Ga": 0, "chalcogens": {"Te": 55, "S": 45}}, "nominal_atomic_percent": {"Ge": 35, "Sb": 7, "Te": 31.9, "S": 26.1}, "method": "One small cell of this glass, which a learned potential quenched from the melt. r²SCAN-D3 in the DFT code relaxed the atoms without spin, in a cell whose volume the potential had set, and HSE06 was run on the result. A gap lies between a cell's highest filled and lowest empty levels at Γ. The gap without tail states leaves about four orbitals per hundred atoms out of each band. The formation energy is from the elements' crystals, with no correction. The quench is many orders of magnitude faster than any real melt's, and the glass has no hydrogen or pores, so a deposited film may be denser or lighter. This composition may crystallise or unmix when it is really melted. In tests r²SCAN-D3 lowered the potential's resting cells by 20 to 75 meV/atom, so the potential's structures are approximate.", "check_against_measurements": "None of these values has been checked against measurements.", "atoms_in_the_cell": {"Ge": 29, "S": 21, "Sb": 6, "Te": 26}, "shows_crystalline_order": false, "formation_energy_ev_per_atom": -0.07, "r2scan_gap_ev": 0.665, "r2scan_gap_without_tail_states_ev": 1.3, "hse06_gap_ev": 0.96, "hse06_gap_without_tail_states_ev": 1.676, "relaxation": {"converged": true, "steps": 25, "energy_change_ev": -2.559, "largest_force_left_ev_per_angstrom": 0.031}, "structure_from_the_learned_potential": {"cubic_cell_side_angstrom": 13.511, "positions_angstrom": {"Ge": [[10.814, 7.026, 6.077], [1.182, 8.132, 6.783], [10.511, 1.26, 2.479], [9.753, 9.671, 1.383], [3.846, 0.373, 8.318], [12.978, 3.214, 0.527], [4.021, 12.323, 3.088], [7.9, 9.342, 13.324], [12.794, 9.11, 9.914], [4.222, 11.824, 11.375], [0.725, 7.435, 12.764], [7.657, 5.366, 1.831], [6.035, 6.811, 12.198], [2.091, 10.472, 11.39], [5.744, 11.2, 9.437], [8.079, 10.206, 9.786], [3.235, 1.792, 6.294], [1.149, 4.964, 0.881], [10.072, 13.286, 10.846], [5.746, 9.499, 1.092], [0.1, 4.865, 5.036], [7.39, 4.665, 9.436], [3.411, 10.533, 6.045], [8.76, 2.058, 13.056], [11.707, 11.05, 11.44], [12.076, 0.339, 7.165], [9.782, 4.346, 12.531], [1.141, 0.313, 10.088], [6.708, 9.712, 3.419]], "S": [[11.957, 3.663, 12.121], [11.811, 13.152, 3.299], [4.913, 8.503, 11.222], [11.251, 7.511, 8.285], [10.099, 0.829, 6.223], [2.143, 5.732, 12.486], [5.377, 11.228, 4.654], [9.465, 4.352, 10.203], [9.292, 12.027, 8.925], [8.168, 11.066, 11.934], [2.074, 12.47, 8.391], [8.212, 7.408, 12.187], [8.12, 1.016, 11.194], [13.24, 6.746, 1.136], [1.629, 9.013, 9.75], [12.52, 7.351, 11.364], [5.851, 12.934, 7.979], [10.259, 0.585, 0.359], [1.81, 9.312, 13.312], [0.376, 12.026, 11.498], [4.804, 9.742, 7.975]], "Sb": [[8.326, 7.804, 4.893], [4.56, 7.433, 9.019], [2.279, 7.778, 3.017], [12.097, 5.231, 8.756], [0.612, 0.518, 3.229], [8.788, 12.269, 6.389]], "Te": [[3.793, 0.936, 11.001], [12.013, 10.443, 0.49], [10.929, 4.366, 6.286], [8.185, 1.568, 3.657], [10.784, 10.375, 5.646], [11.467, 3.674, 2.625], [9.906, 7.332, 2.555], [7.29, 7.02, 8.289], [0.531, 1.949, 6.172], [4.991, 12.089, 0.499], [0.738, 0.974, 0.4], [6.813, 2.89, 7.616], [6.825, 2.445, 1.366], [3.683, 7.848, 5.45], [7.022, 5.389, 4.427], [8.59, 11.466, 2.865], [4.376, 4.05, 7.043], [1.256, 5.489, 7.533], [13.135, 7.687, 4.559], [5.533, 4.445, 11.253], [2.486, 4.878, 3.187], [5.234, 6.695, 1.209], [12.909, 11.335, 7.127], [11.914, 1.423, 9.536], [1.602, 11.322, 3.289], [4.056, 1.369, 3.804]]}}, "structure_relaxed_by_dft": {"cubic_cell_side_angstrom": 13.511, "positions_angstrom": {"Ge": [[10.389, 7.08, 6.141], [0.72, 8.243, 6.695], [10.636, 1.241, 2.491], [9.449, 9.788, 1.485], [3.755, 0.3, 8.406], [13.175, 3.152, 0.513], [4.578, 12.699, 2.998], [7.676, 9.288, 13.399], [12.919, 9.511, 9.764], [4.32, 11.787, 11.221], [0.721, 7.532, 12.612], [7.811, 5.122, 1.792], [6.183, 6.636, 12.33], [2.143, 10.475, 11.294], [5.821, 11.038, 9.326], [8.182, 10.022, 9.748], [3.324, 2.001, 6.671], [1.125, 5.07, 0.793], [10.143, 13.206, 10.744], [5.216, 9.48, 0.746], [13.385, 4.815, 5.205], [7.607, 4.5, 9.458], [3.109, 11.036, 5.576], [9.042, 2.108, 13.032], [10.751, 10.742, 11.683], [12.352, 0.332, 6.973], [10.175, 4.457, 12.613], [0.956, 0.185, 10.473], [6.269, 9.723, 3.106]], "S": [[12.23, 3.365, 12.045], [11.977, 13.335, 3.522], [4.89, 8.219, 11.354], [11.085, 7.502, 8.299], [10.182, 0.844, 6.308], [2.151, 5.79, 12.441], [5.333, 11.196, 4.704], [9.72, 4.241, 10.17], [9.54, 11.864, 8.891], [8.32, 10.972, 11.962], [1.849, 12.634, 8.534], [8.278, 7.412, 12.258], [8.328, 1.006, 11.16], [13.216, 6.826, 1.008], [1.801, 9.046, 9.64], [12.544, 7.63, 11.228], [5.561, 12.677, 7.757], [10.342, 0.475, 0.436], [1.859, 9.334, 13.251], [0.164, 11.619, 11.336], [4.871, 9.488, 7.943]], "Sb": [[7.702, 7.978, 4.719], [4.591, 7.345, 9.078], [1.772, 7.721, 3.003], [11.886, 5.256, 8.883], [0.866, 0.651, 3.43], [8.913, 12.286, 6.455]], "Te": [[4.198, 0.888, 10.884], [11.714, 10.545, 0.631], [10.774, 4.336, 6.38], [8.327, 1.637, 3.717], [10.785, 10.417, 5.453], [11.456, 3.711, 2.407], [9.578, 7.504, 2.697], [7.306, 6.84, 8.419], [0.682, 2.472, 6.89], [5.286, 12.14, 0.08], [1.098, 1.01, 0.644], [7.002, 2.722, 7.638], [6.972, 2.252, 1.349], [3.171, 8.29, 5.418], [7.064, 5.282, 4.433], [8.246, 11.488, 3.031], [4.661, 4.155, 7.262], [1.114, 5.67, 7.545], [12.792, 7.676, 4.43], [5.975, 4.213, 11.442], [2.448, 5.002, 3.101], [5.444, 6.248, 1.24], [13.116, 11.219, 6.776], [12.003, 1.166, 9.458], [2.016, 11.574, 3.01], [4.099, 1.605, 4.248]]}}, "run_times": ["a learned potential's quench at 0.5 K/ps in LAMMPS, 4 melts to a run, 4 runs (399 to 401 atoms): 8,792 to 9,009 s each on 4 vCPUs (AMD EPYC).", "a learned potential's quench of 6 small cells in LAMMPS (81 atoms): 309 s on 4 vCPUs (AMD EPYC).", "r²SCAN-D3 relaxation, 6 runs (78 to 82 atoms): 78 to 334 s each on 16 vCPUs (AMD EPYC, Intel Xeon).", "r²SCAN-D3 single point, 6 runs (78 to 82 atoms): 8 to 14 s each on 16 vCPUs (AMD EPYC).", "HSE06 single point, 6 runs (78 to 82 atoms): 26 to 42 s each on 16 vCPUs (AMD EPYC)."]}